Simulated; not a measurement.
{"property": "nucleation of a metal on a surface: a small cluster, flat against heaped", "metal": "In", "atoms": 5, "substrate": "hydroxylated monoclinic HfO₂(-111), with 2.3 terminal OH and 2.3 bridging OH per nm²", "series": ["In clusters on hydroxylated monoclinic HfO₂(-111), with 2.3 terminal OH and 2.3 bridging OH per nm², by the number of atoms", "Clusters of 5 atoms on hydroxylated monoclinic HfO₂(-111), with 2.3 terminal OH and 2.3 bridging OH per nm², by the metal", "Clusters of 5 In atoms, by the substrate"], "slab": "The slab was cut from the bulk crystal, with 3 trilayers, of which the lowest is held. Water was split on it, at places that were sought with the learned potential PET-MAD and ranked in r²SCAN+rVV10. Its back has the same ending, which is held too. Its cell has 126 atoms. A terminal OH can lean over to bridge two Hf at almost no change of energy, so an adsorbate can move it. On the like face of ZrO₂ every OH is bridging.", "method": "Plane-wave PAW DFT, with a dipole correction, a 2×2 k-mesh and 0.03 eV of Gaussian smearing, from which the energies are extrapolated to none. r²SCAN+rVV10 (cutoff 570 eV) chose the structures. PBEsol (510 eV) and rev-vdW-DF2 (510 eV) relaxed those again wherever they give a value, with no wider search. All are on r²SCAN+rVV10's lattice. In the DFT code each final energy had a search for lower electronic states with collinear spins, which doesn't try every magnetic order. There is no spin–orbit, zero-point or thermal term, and no vibrations were calculated. The free atom is in each method's lowest state, which needn't be the real atom's.", "search": "The learned potentials PET-MAD-S v1.6.0 and PET-OMat-S v1.0.0 (with D3) and a third one relaxed 530 random, grown and altered starts, and any that split or came within 4.3 Å of its periodic image was dropped. r²SCAN+rVV10 at 450 eV on a 1×1 k-mesh shifted off Γ began to relax 22 of their low structures, and went on with 8, of which 3 had the full settings. A potential also chose some of the relaxations' steps, but every structure here ends on DFT's own forces (at most 0.06 eV/Å, or 0.08 in the other relaxed methods).", "definitions": "A cluster is heaped if an atom sits on top of others, or stands over 1.2 Å above one and clearly further from the slab, so an upright one counts. Any other is called flat, and can be tilted, puckered or even three-dimensional. Either may be a saddle. One under which a bond of the slab has parted counts apart, as reacted. Reactions, alloying and defects weren't searched for. But for their difference, the energies are of the lower of flat and heaped, and a positive binding is a gain.", "known_errors": "This method missed our own marks against measurements. In r²SCAN+rVV10, dimers' binding on metals had a median error of 47% (0.09 eV; always guessing the measured median gives 34%), too strong in 6 of 14, with the right sign in 10 of 11 changes over 0.1 eV. Lone atoms' binding, nearly all on metals, had a median error of 26% (0.53 eV; always guessing the measured median gives 15%), too strong in 21 of 26, with the right sign in 48 of 62 changes over 0.1 eV. Whether the flat cluster of six is the lower gave the observed wetting in 50 of 59 pairs, and wrongly said 'wets' in 9 and 'does not wet' in 0, while guessing that metals alone are wetted gets 50. No nitride, silica or passivated face was among these. A search of twice the effort from another seed, on 25 random pairs of this sort, ended over 0.1 eV lower for 8 of 129 structures and as much higher for 1 (by at most 1.2 eV, or 11% of that one's binding against free atoms). It found 6 forms that the first hadn't, and missed 3. With a denser mesh (and a metal one layer thicker) or a wider sheet, the binding per atom of 12 clusters of four against free atoms moved by at most 0.09 eV (2%). Heaped less flat moved by at most 0.11 eV (10% of its mean size), but for one case whose new search missed the lowest heap, by 2.0 eV.", "note": "Its flat form's atoms differ in height by 1.2 Å, so that form isn't a level layer.", "energies_eV": {"heaped less flat, for the whole cluster (positive if flat is lower)": {"r²SCAN+rVV10": -0.29, "PBEsol": -0.14, "rev-vdW-DF2": -0.21}, "binding per atom, against lone adatoms": {"r²SCAN+rVV10": 0.35, "PBEsol": 0.47, "rev-vdW-DF2": 0.36}, "binding of the last atom, against a lone adatom": {"r²SCAN+rVV10": 0.76, "PBEsol": 0.72, "rev-vdW-DF2": 0.63}, "binding per atom, against free atoms": {"r²SCAN+rVV10": 1.96, "PBEsol": 1.88, "rev-vdW-DF2": 1.74}, "binding against two clusters, of 3 and 2 atoms": {"r²SCAN+rVV10": 0.88, "PBEsol": 0.94, "rev-vdW-DF2": 0.75}}, "agreement_on_the_sign": {"heaped less flat, for the whole cluster (positive if flat is lower)": "all 3 methods agree", "binding per atom, against lone adatoms": "all 3 methods agree"}, "structures_in_r²SCAN+rVV10": {"surface_cell_ang": [[11.87, 0.0], [-4.94, 11.03]], "flat": {"shape": "planar", "raised_atoms": 0, "distances_between_neighbours_ang": [2.89, 2.96, 2.99, 3.05, 3.21, 3.28, 3.7], "each_atom's_nearest_in_the_slab_ang": ["H 2.63, O 2.80", "H 3.36", "O 2.49", "O 2.33, O 2.47", "O 2.39, O 2.55"], "heights_over_the_clean_slab's_highest_atom_but_H_ang": [2.09, 1.87, 1.14, 1.15, 0.84], "largest_move_of_a_slab_atom_but_H_ang": 0.25, "bader_charge_e": 0.67, "atoms'_Hirshfeld_moments_muB": [0.0, 0.4, 0.0, 0.2, 0.0], "moment_of_the_cell_muB": 1.0, "highest_filled_and_lowest_empty_level_on_the_mesh_from_the_vacuum_eV": [-3.92, -3.11], "binding_within_the_cluster_lifted_off_and_frozen_eV": 6.71, "binding_of_that_frozen_cluster_to_the_slab_eV": 2.82, "distance_to_its_periodic_image_ang": 6.4, "atoms_from_its_middle_ang": ["In 0.95 0.76 0.68", "In -1.50 2.46 0.45", "In 3.07 -0.96 -0.28", "In -2.48 -0.24 -0.27", "In -0.03 -2.02 -0.58"], "nearest_slab_atoms_ang": ["O -4.55 -0.29 -1.33", "O 0.95 -4.05 -1.39", "O -2.37 -0.27 -2.74", "O 3.10 -0.06 -2.60", "O 0.13 -1.73 -3.10", "H 0.90 1.72 -1.78", "H 1.81 -4.08 -0.95", "O 0.40 0.90 -2.07", "H -5.36 -0.09 -0.83", "Hf 4.19 -2.00 -2.99", "H 2.42 3.08 -0.92", "O 1.61 3.15 -1.44", "Hf -1.93 -2.32 -3.26"]}, "heaped": {"shape": "three-dimensional", "raised_atoms": 1, "distances_between_neighbours_ang": [2.8, 2.94, 3.04, 3.14, 3.14, 3.49], "each_atom's_nearest_in_the_slab_ang": ["O 2.43, O 2.44", "O 2.56", "O 2.30", "O 3.89", "O 2.41, O 2.41"], "heights_over_the_clean_slab's_highest_atom_but_H_ang": [0.95, 1.23, 1.51, 2.9, 1.04], "largest_move_of_a_slab_atom_but_H_ang": 0.44, "bader_charge_e": 0.66, "atoms'_Hirshfeld_moments_muB": [0.0, 0.4, 0.3, 0.0, 0.0], "moment_of_the_cell_muB": 1.0, "highest_filled_and_lowest_empty_level_on_the_mesh_from_the_vacuum_eV": [-3.99, -3.09], "binding_within_the_cluster_lifted_off_and_frozen_eV": 6.02, "binding_of_that_frozen_cluster_to_the_slab_eV": 3.8, "distance_to_its_periodic_image_ang": 6.5, "atoms_from_its_middle_ang": ["In -0.03 3.54 -0.57", "In -0.66 -1.16 -0.29", "In 1.87 0.67 -0.02", "In -0.49 1.25 1.37", "In -0.69 -4.30 -0.49"], "nearest_slab_atoms_ang": ["O 3.24 -0.53 -1.43", "O -0.76 -4.31 -2.89", "O -2.91 -4.23 -1.43", "O -2.28 3.24 -1.45", "O -0.12 3.04 -2.96", "O -0.97 -0.47 -2.74", "H 4.11 -0.61 -1.03", "H -3.00 3.62 -0.94", "H -3.65 -3.94 -0.89", "Hf 0.80 5.07 -3.11", "O 2.57 4.18 -2.18", "Hf 0.15 -2.31 -3.14", "O 1.89 -3.21 -2.17"]}}, "lone_adatom": {"binding_against_the_free_atom_eV": {"r²SCAN+rVV10": 1.61, "PBEsol": 1.41, "rev-vdW-DF2": 1.37}, "in_r²SCAN+rVV10": {"each_atom's_nearest_in_the_slab_ang": ["O 2.39, O 2.44"], "heights_over_the_clean_slab's_highest_atom_but_H_ang": [0.97], "largest_move_of_a_slab_atom_but_H_ang": 0.35, "bader_charge_e": 0.35, "atoms'_Hirshfeld_moments_muB": [0.4], "moment_of_the_cell_muB": 1.0, "highest_filled_and_lowest_empty_level_on_the_mesh_from_the_vacuum_eV": [-3.66, -2.4]}}, "free_atom's_unpaired_electrons": {"r²SCAN+rVV10": 1.0, "PBEsol": 1.0, "rev-vdW-DF2": 1.0, "HSE06+D3(BJ)": 1.0}, "clean_slab_in_r²SCAN+rVV10": {"band_edges_from_the_vacuum_on_a_2x2_mesh_through_Gamma_eV": [-7.01, -2.15]}, "other_runs": "Those of the lone adatom, the clean slab and the other references are in this pair's record of two atoms, and each smaller cluster's in its own.", "run_times": ["relaxations with a learned potential, and not DFT, 5 runs (131 atoms): 1 to 32 s each on one shared H100.", "search for a cluster's structures on the learned potential PET-MAD-S v1.6.0 (131 atoms): 1,387 s on 8 vCPUs (AMD EPYC).", "search for a cluster's structures on the learned potential PET-OMat-S v1.0.0 (131 atoms): 881 s on 8 vCPUs (AMD EPYC).", "r²SCAN+rVV10 points of a first look at a cluster, in the DFT code, 6 runs (131 atoms): 14 to 22 s each on one H100.", "r²SCAN+rVV10 points of a first look at a cluster (first steps chosen on PET-MAD-S v1.6.0, corrected to them), in the DFT code, 9 runs (131 atoms): 22 to 40 s each on one H100.", "r²SCAN+rVV10 points of a first look at a cluster (first steps chosen on PET-OMat-S v1.0.0, corrected to them), in the DFT code, 7 runs (131 atoms): 23 to 36 s each on one H100.", "r²SCAN+rVV10 points that relax a cluster (first steps chosen on PET-MAD-S v1.6.0, corrected to them), in the DFT code, 4 runs (131 atoms): 41 to 72 s each on one H100.", "r²SCAN+rVV10 points that relax a cluster, in the DFT code, 2 runs (131 atoms): 20 s each on one H100.", "r²SCAN+rVV10 points that relax a cluster (first steps chosen on PET-OMat-S v1.0.0, corrected to them), in the DFT code, 2 runs (131 atoms): 34 s each on one H100.", "r²SCAN+rVV10 points that relax a cluster, with the search for lower states (first steps chosen on PET-MAD-S v1.6.0, corrected to them), in the DFT code, 2 runs (131 atoms): 39 to 56 s each on one H100.", "r²SCAN+rVV10 points that relax a cluster, with the search for lower states (first steps chosen on PET-OMat-S v1.0.0, corrected to them), in the DFT code (131 atoms): 62 s on one H100.", "PBEsol points that relax a cluster, with the search for lower states (first steps chosen on PET-MAD-S v1.6.0, corrected to them), in the DFT code (131 atoms): 48 s on one H100.", "rev-vdW-DF2 points that relax a cluster, with the search for lower states (first steps chosen on PET-MAD-S v1.6.0, corrected to them), in the DFT code (131 atoms): 48 s on one H100.", "r²SCAN+rVV10 single points of a cluster lifted off its slab, with the search for lower states, in the DFT code, 2 runs (5 atoms): 11 to 14 s each on one H100.", "PBEsol points that relax a cluster, with the search for lower states (first steps chosen on PET-OMat-S v1.0.0, corrected to them), in the DFT code (131 atoms): 40 s on one H100.", "rev-vdW-DF2 points that relax a cluster, with the search for lower states (first steps chosen on PET-OMat-S v1.0.0, corrected to them), in the DFT code (131 atoms): 48 s on one H100."]}